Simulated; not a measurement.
{"title": "Ordered monolayers of R–SiMe₂(NMe₂) (R = pentafluorophenyl) on β-Si₃N₄(0001) with 6.0 OH and 6.0 NH per nm²", "method": "Plane-wave PAW DFT in VASP 6.6.1, at 0 K with no vibrations. rev-vdW-DF2 relaxed the structures, and r²SCAN+rVV10, optB88-vdW and BEEF-vdW are single points on those. The three vdW-DFs use VASP's recommended PAW datasets at 500 eV, and r²SCAN+rVV10 harder ones at 600 eV. The single points have real-space projectors, a dipole correction and on a metal a finer mesh of k-points than the relaxations. Smearing is Gaussian, of 0.15 eV on a metal and otherwise 0.03, and energies are extrapolated to none. At each density, rigid molecules with extended chains were packed from random starts, the learned potential PET-MAD-S with D3 relaxed and varied the best of those, and DFT relaxed the lowest few. The free molecule is the lowest of up to four conformers, with its chain extended.", "known_errors": "This kind of calculation missed our marks against measured monolayers, each of which was compared at its measured density, or else at the one with the lowest energy per molecule. For 33 layers the change of work function was off by 0.5 to 0.6 eV (69 to 87%, by the functional), mostly too negative, which is about as poor as guessing one value. Only 8 of those were measured from a clean face, and there rev-vdW-DF2 was off by 0.4 eV (56%). The tilts of 22 were off by 23° (109%), mostly too large. The thicknesses of 13 were off by 18%, and the densities of 18 by 19%, both mostly too small. The energies are unchecked. A second, harder search of 55 random layers found a packing over 0.1 eV lower for 3 of them, by up to 0.3 eV (16%). It moved their changes of work function, which depend strongly on the packing, by about 0.14 eV (12%) on average, and by up to 1.6 eV. Finer k-points moved 16 layers' energies by at most 0.02 eV (0.3% on average). The layer is a perfect crystal with at most three molecules in its cell, on a flat face. So small a cell can space the heads unevenly, which overstates a layer's crowding. A real layer has disordered chains, domains and pinholes, and may rebuild the face, as thiolates do on Cu, Ag and Au by binding adatoms. The search started from the stated form of the head, with acidic protons free to move, so another form may be lower. No barrier to forming the layer, or to its falling apart, was calculated. The energies leave out the entropy that a gas loses on binding, and any solvent, so they don't by themselves say which density forms. ", "face": {"name": "β-Si₃N₄(0001) with 6.0 OH and 6.0 NH per nm²", "made": "The slab was cut from the bulk crystal, with five atomic planes. Its lowest layers are held at the bulk's places, and their cut bonds are capped with H. Its top was annealed with the learned potential PET-MAD-S 1.6, and r²SCAN+rVV10 then chose among several forms. It keeps the lattice constants of r²SCAN+rVV10, and was relaxed again in each layer's own cell.", "caveat": "The crystal's own narrow channels run straight through the slab, to its held back. Its lowest empty level lies at its back.", "known_error": "The values are for the face as it was prepared, unless a doubt says otherwise."}, "molecule": {"formula": "C₁₀H₁₂F₅NSi", "smiles": "CN(C)[Si](C)(C)c1c(F)c(F)c(F)c(F)c1F", "R": "pentafluorophenyl"}, "equation": "O–H* + R–SiMe₂(NMe₂) → O–SiMe₂R* + HNMe₂", "notation": "* marks what is on the face, and a negative energy is downhill from the clean face and the gas. A tilt is from the face's normal, and the thickness runs from the clean face's highest atom to each molecule's highest, both other than H, and is averaged over the cell's molecules. The change of work function is that of the vacuum level over the face, against that under the slab. It leaves out band bending.", "layers": [{"molecules_per_nm²": 2.0, "area_per_molecule_Å²": 50.0, "molecules_in_the_cell": 1, "k_points": "3×3", "energy_per_area_in_rev-vdW-DF2_eV_per_nm²": -2.2, "tilt_of_each_tail_degrees": [56], "thickness_Å": 4.9, "each_molecule's_bonds_to_the_face_Å": ["Si–O 1.66"], "packings_relaxed_with_the_potential": 72, "DFT's_other_packings_above_it_eV_per_molecule": [0.0, 0.04]}], "structure_of_one_layer": {"molecules_per_nm²": 2.0, "cell_Å": [[6.579, 3.798, 0.0], [-6.579, 3.798, 0.0], [0.0, 0.0, 36.0]], "atoms_Å": ["Si 1.52 2.21 2.20 held", "H 1.97 1.46 1.00 held", "Si 3.91 4.01 2.20 held", "H 4.33 4.77 1.00 held", "Si 1.15 5.18 2.20 held", "H 0.28 5.16 1.00 held", "N 2.19 3.80 2.20 held", "N -0.20 2.39 2.20 held", "H -0.66 2.73 1.36 held", "N -1.97 6.22 2.20 held", "H -2.03 5.66 1.36 held", "N -4.41 2.78 2.20 held", "H -3.89 3.00 1.36 held", "Si -1.52 5.39 3.65 held", "Si -3.91 3.59 3.65 held", "Si -1.15 2.42 3.65 held", "N -2.19 3.80 3.65 held", "N 0.20 5.20 3.65 held", "N 1.97 1.37 3.65 held", "N 4.41 4.82 3.65 held", "Si 1.51 2.20 5.11", "Si 3.91 4.00 5.11", "Si 1.15 5.19 5.12", "N 2.19 3.80 5.14", "N -0.22 2.40 5.11", "N -1.96 6.21 5.11", "N -4.39 2.79 5.12", "Si -1.51 5.40 6.59", "Si -3.92 3.60 6.59", "Si -1.16 2.41 6.58", "N -2.19 3.80 6.69", "N 0.22 5.22 6.58", "N 1.93 1.37 6.58", "N 4.40 4.81 6.56", "Si 1.55 2.22 8.06", "Si 3.89 4.03 8.04", "Si 1.14 5.17 8.06", "N 2.19 3.81 8.18", "N -0.17 2.42 8.01", "H -0.48 3.17 8.65", "N -2.02 6.27 7.97", "H -2.21 5.67 8.77", "N -4.40 2.75 8.04", "H -3.60 2.61 8.67", "O 2.04 1.38 9.39", "H -4.67 4.21 9.24", "O 4.35 4.93 9.36", "H -1.30 1.43 9.25", "O 0.12 5.10 9.34", "Si -0.14 5.21 10.98", "C -1.76 4.34 11.30", "C -0.23 6.98 11.50", "C 1.29 4.33 11.88", "C 2.43 5.03 12.28", "F 2.60 6.31 11.89", "C 3.42 4.47 13.08", "F 4.49 5.19 13.48", "C 3.29 3.14 13.48", "F 4.25 2.57 14.25", "C 2.18 2.40 13.08", "F 2.06 1.11 13.48", "C 1.21 3.01 12.29", "F 0.15 2.25 11.93", "H -1.90 4.17 12.38", "H -1.83 3.37 10.81", "H -2.60 4.97 10.96", "H -1.17 7.42 11.15", "H -0.19 7.07 12.60", "H 0.60 7.58 11.10"]}, "run_times": ["rev-vdW-DF2 relaxation of a molecule in VASP, with the learned potential PET-MAD-S choosing the steps, 2 runs (29 atoms): 878 to 1,075 s each on 32 vCPUs (AMD EPYC).", "single points of a molecule in VASP, in rev-vdW-DF2, optB88-vdW, BEEF-vdW (29 atoms): 715 s on 32 vCPUs (Intel Xeon).", "single points of a molecule in VASP, in r²SCAN+rVV10 (29 atoms): 631 s on 32 vCPUs (AMD EPYC).", "rev-vdW-DF2 relaxation of a molecule in VASP, with the learned potential PET-MAD-S choosing the steps (10 atoms): 458 s on 8 vCPUs (AMD EPYC).", "single points of a molecule in VASP, in rev-vdW-DF2, optB88-vdW, BEEF-vdW (10 atoms): 708 s on 8 vCPUs (AMD EPYC).", "single points of a molecule in VASP, in r²SCAN+rVV10 (10 atoms): 599 s on 8 vCPUs (AMD EPYC).", "search over packings with the learned potential PET-MAD-S and D3 (69 atoms): 522 s on 16 vCPUs (AMD EPYC).", "rev-vdW-DF2 relaxation in VASP, with the learned potential PET-MAD-S choosing the steps, 3 runs (69 atoms): 241 to 363 s each on 32 vCPUs (AMD EPYC, Intel Xeon).", "rev-vdW-DF2 relaxation in VASP, with the learned potential PET-MAD-S choosing the steps, 2 runs (50 atoms): 365 to 546 s each on 16 vCPUs (Intel Xeon).", "single points in VASP, in rev-vdW-DF2, optB88-vdW, BEEF-vdW (69 atoms): 466 s on 32 vCPUs (Intel Xeon).", "single points in VASP, in r²SCAN+rVV10, 2 runs (50 to 69 atoms): 474 to 491 s each on 32 vCPUs (AMD EPYC, Intel Xeon).", "single points in VASP, in rev-vdW-DF2, with spin (69 atoms): 363 s on 32 vCPUs (Intel Xeon).", "single points in VASP, in rev-vdW-DF2, optB88-vdW, BEEF-vdW (50 atoms): 717 s on 16 vCPUs (AMD EPYC)."]}